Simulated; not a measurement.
{"solid": "MoO3", "about": "A crystal that was tested as a rival to conductors in their atomic layer deposition. It may be unstable, or no solid at these temperatures. It was relaxed from 4 structures of databases, of which the lowest goes on, with no shaking. At least one start is another compound's, with an element replaced. No other forms were searched, so this needn't be the lowest or the usual one.", "method": "Plane-wave PAW DFT, with no Hubbard U or spin–orbit coupling. rev-vdW-DF2 made the structures, and the other functionals are single points on those. Each energy had a search for lower electronic states, and is extrapolated to no smearing. optB88-vdW is close kin to rev-vdW-DF2, so their agreement shows little, and RPBE has no dispersion, which leaves layered and molecular crystals strained or unbound. Every functional's thermal terms come from rev-vdW-DF2's harmonic phonons (by phonopy), at a fixed volume, with no electronic, magnetic or configurational entropy. Melting, sublimation and other changes of phase are ignored.", "lab_check": "This sort of solid hasn't been checked against measurements here.", "formation_in_eV_an_atom": {"from": "solid Mo and O₂ as an ideal gas at 1 bar", "static_energy": {"rev-vdW-DF2": -2.042, "r²SCAN+rVV10": -2.093, "optB88-vdW": -2.139, "RPBE": -1.783}, "agreement_on_that": "The methods agree on the sign, and range over 0.36 eV an atom, or 18% of their mean.", "enthalpy_at_298_K": {"rev-vdW-DF2": -2.027, "r²SCAN+rVV10": -2.078, "optB88-vdW": -2.124, "RPBE": -1.767}, "free_energy_at_200_°C": {"rev-vdW-DF2": -1.708, "r²SCAN+rVV10": -1.759, "optB88-vdW": -1.805, "RPBE": -1.448}, "free_energy_at_300_°C": {"rev-vdW-DF2": -1.642, "r²SCAN+rVV10": -1.693, "optB88-vdW": -1.739, "RPBE": -1.382}, "free_energy_at_400_°C": {"rev-vdW-DF2": -1.577, "r²SCAN+rVV10": -1.628, "optB88-vdW": -1.673, "RPBE": -1.317}}, "in_rev-vdW-DF2": {"space_group": "P2_1/c (14)", "volume_in_Å³_an_atom": 13.19, "shortest_distances_in_Å": {"Mo–O": 1.746, "O–O": 2.635}, "structure": {"cell": {"a_Å": 7.406, "b_Å": 7.43, "c_Å": 10.515, "alpha": 90.0, "beta": 133.157, "gamma": 90.0}, "fractional_positions": "Mo 0.4424 0.0270 0.2143; Mo 0.5576 0.5270 0.2857; Mo 0.5576 0.9730 0.7857; Mo 0.4424 0.4730 0.7143; Mo 0.9805 0.0176 0.7094; Mo 0.0195 0.5176 0.7906; Mo 0.0195 0.9824 0.2906; Mo 0.9805 0.4824 0.2094; O 0.2940 0.4673 0.0035; O 0.7060 0.9673 0.4965; O 0.7060 0.5327 0.9965; O 0.2940 0.0327 0.5035; O 0.2864 0.0474 0.9944; O 0.7136 0.5474 0.5056; O 0.7136 0.9526 0.0056; O 0.2864 0.4526 0.4944; O 0.7969 0.4579 0.2950; O 0.2031 0.9579 0.2050; O 0.2031 0.5421 0.7050; O 0.7969 0.0421 0.7950; O 0.7887 0.0424 0.2929; O 0.2113 0.5424 0.2071; O 0.2113 0.9576 0.7071; O 0.7887 0.4576 0.7929; O 0.9902 0.2432 0.2034; O 0.0098 0.7432 0.2966; O 0.0098 0.7568 0.7966; O 0.9902 0.2568 0.7034; O 0.4772 0.2440 0.7781; O 0.5228 0.7440 0.7219; O 0.5228 0.7560 0.2219; O 0.4772 0.2560 0.2781"}, "other_forms": [{"space_group": "Cmcm (63)", "higher_by_eV_an_atom": 0.009}, {"space_group": "P2_12_12_1 (19)", "higher_by_eV_an_atom": 0.003}, {"space_group": "Pnma (62)", "higher_by_eV_an_atom": 0.025}], "phonons": {"atoms_in_the_supercell": 64, "highest_in_cm⁻¹_with_no_LO–TO_splitting": 1005, "zero_point_energy_in_eV_an_atom": 0.074, "entropy_at_298_K_in_J/K_a_mole_of_formula_units": 75.2}}, "Kohn–Sham_gap_in_eV_on_the_k-mesh,_which_can_miss_the_band_edges_or_a_crossing": {"rev-vdW-DF2": 1.67, "r²SCAN+rVV10": 1.94, "optB88-vdW": 1.69, "RPBE": 1.7}, "run_times": ["rev-vdW-DF2 relaxation of a crystal, 4 runs (8 to 32 atoms): 7 to 28 s each on 16 vCPUs (AMD EPYC).", "rev-vdW-DF2 single point, with a search for lower electronic states, 4 runs (8 to 32 atoms): 9 to 15 s each on 16 vCPUs (AMD EPYC).", "r²SCAN+rVV10 single point, with a search for lower electronic states (32 atoms): 36 s on 16 vCPUs (AMD EPYC).", "optB88-vdW single point, with a search for lower electronic states (32 atoms): 16 s on 16 vCPUs (AMD EPYC).", "RPBE single point, with a search for lower electronic states (32 atoms): 10 s on 16 vCPUs (AMD EPYC).", "rev-vdW-DF2 forces for phonopy's finite displacements, in the DFT code (64 atoms): 249 s on 16 vCPUs (AMD EPYC)."]}